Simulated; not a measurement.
{"formula": "Zr2VMn3", "space_group": "P6_3/mmc", "property": "Bader charges", "method": {"name": "r²SCAN, with Bader's analysis of the density", "program": "our DFT code", "known_error": "In our tests on over 100 crystals, our DFT code's and VASP's mean charges of an element differed by 0.01 e in the median, and by about 0.3 e at most, in perchlorates, where our DFT code's match a calculation with all the electrons."}, "notes": ["A Bader charge is not an oxidation state: in a salt it's usually smaller, and in an alloy it also counts how the atoms share the space.", "Our own script averages the atoms' charges, and gives any maximum of the density on a bond between two like atoms of a non-metal or metalloid to those atoms.", "Electrons between the atoms, as in an electride, count as an atom's unless the density has a maximum there.", "The remaining notes are on the crystal's structure and ground state.", "r²SCAN can give a metal moments that are too large, or that the real one lacks, and can choose the wrong order."], "caution": "The crystal's structure or ground state is in some doubt; see the notes after the results.", "structure": {"cell": {"a": 5.338, "c": 8.052}, "sites": [["Zr", "4f", "1/3", "2/3", 0.0617], ["V", "2a", 0, 0, 0], ["Mn", "6h", 0.8306, 0.6612, 0.25]], "relaxed_in": "r²SCAN", "starting_structure": "a guess, made by putting other elements into another crystal's structure, and relaxing or resizing it with learned potentials"}, "values": {"mean_charges_e": {"Zr": 1.12, "V": 0.04, "Mn": -0.76}, "mean_basin_volumes_Å3": {"Zr": 16.2, "V": 14.9, "Mn": 17.3}}, "ground_state": {"method": "r²SCAN", "program": "our DFT code", "energy_above_hull_meV_per_atom": 5, "magnetic_order": "ferrimagnetic", "kind_of_order_is_decided_in_this_method": false}, "notes_on_the_results": {"notes": ["The remaining notes are on the crystal's structure and ground state.", "The magnetic order is undecided, since the lowest states are too close to rank with confidence."]}, "run_times": {"this_property": ["Our DFT code, r²SCAN single point with Bader charges (12 atoms, 600 k-points, spin-polarised): 31 s on 16 vCPUs (AMD EPYC)."]}}